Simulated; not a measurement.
{"material": "Fd-3m Si(111) on P4₂/mnm PbO₂(100)", "family": "junctions of semiconductors and insulators", "design": {"substrate": "PbO2", "film": "Si", "fit": 1}, "method": "Our DFT code. r²SCAN+rVV10 with PAW at 480 eV and a dipole correction, on two stoichiometric slabs that meet at one interface, in vacuum. A metal's slab is about 12 Å thick, and another's about 18 to 22 Å, or less in the densest crystals. The learned potential PET-MAD, with D3, thins the strained film, relaxes each slab's far face, and searches the placings of a few stored endings. It moves a magnetic metal, and some other magnets, only as a whole, and those thin as a usual metal does. For up to three pairs of endings, DFT then relaxes up to 6 Å on each side of the interface, with the rest of the film rigid, and the same atoms of each slab alone. The values are those of the pair with the highest work of separation less the cost of its two cuts, which is the potential's less what the bare slabs gain in DFT. Band edges are the unstrained bulk crystals' in HSE06, plus spin–orbit shifts from r²SCAN in VASP where an element is as heavy as Cu (in a magnet, only with Se, Br, Te or I). They are lined up by the atoms' potentials in each slab's middle, and followed to the interface along any field there. Where a metal's carriers enter r²SCAN's own bands, they are read just behind the relaxed atoms. The crystals were relaxed once beforehand in VASP's r²SCAN+rVV10, and PET-MAD ranked their faces.", "check_against_measurements": {"summary": "The valence offsets were compared with published measurements on 103 pairs, whatever face was measured, and the conduction offsets on 40, many of them derived from measured gaps. They were 0.91 and 0.93 eV off (root mean square). Half of the valence offsets were within 0.38 eV, but 19 missed by over 1 eV, and the worst by 3.9 eV. Sorted afterwards, those with a face that is said to be made neutral by a partly filled plane, or with a warning of a field, did no better than predicting no change, and those with a gap of over 6 eV were about 1.2 eV off. The work and the dipole are unchecked. About a fifth of the library was added after this comparison: most of its magnets, ordered alloys and semimetals, every crystal of over 24 atoms, and those with Pr, Nd or a noble gas.", "properties": {"valence offset": {"bar": "missed, with a mean error in a change of 0.92 eV, against a bar of 0.35 and 1.76 for predicting no change", "least_change_taken_as_resolved": "0.95 eV"}, "conduction offset": {"bar": "missed, with a mean error in a change of 0.70 eV, against a bar of 0.35 and 1.42 for predicting no change", "least_change_taken_as_resolved": "0.95 eV"}}}, "known_limit": "Our DFT code often warns that a k-mesh, which is shifted off Γ, lacks the crystal's symmetry. For 107 bulk crystals with that warning, the HSE06 gaps were within 0.1 eV of VASP's. Its effect on the slabs is untested.", "no_result": "PbO₂ has no gap in HSE06 with spin–orbit coupling.", "run_times": ["structure search with the learned potential PET-MAD and D3 (193 atoms): 346 s on 16 vCPUs (Intel Xeon).", "r²SCAN+rVV10 potentials and edges of a bulk crystal in our DFT code, 2 runs (2 to 6 atoms): 5 to 19 s each on 16 vCPUs (Intel Xeon).", "HSE06 band edges of a bulk crystal in our DFT code, 2 runs (2 to 6 atoms): 6 to 9 s each on 16 vCPUs (AMD EPYC, Intel Xeon)."]}